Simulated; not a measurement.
{"formula": "La3NiAl3Sn2", "space_group": "P-62m", "property": "orbital make-up of the electronic states", "method": {"name": "r²SCAN, with Löwdin's projections of the states", "program": "our DFT code", "known_error": "In our tests on 61 crystals, our DFT code and VASP agreed within 0.05 eV on a centre and 1 point on a share nine times in ten, but another choice of orbitals often changes a share by 10 to 60% of itself, and typically moves a centre by 0.1 eV, or by 0.3 for an early metal's d and 0.7 for a metal's p."}, "notes": ["Our DFT code projects the states on free atoms' orbitals, made orthogonal by Löwdin's method, and our own script averages over energy, so counts and shares are approximate.", "A shell's centre is the mean energy of the middle 80% of its filled states, over all its element's atoms, and its marks are the means around their 10% and 90% points. Its count includes its share of the bonds, so a formally empty shell has one too.", "Energies are from the Fermi level, and states are counted down to −12 eV, or −17 for La 5d, Al 3p, Sn 5s and Sn 5p. A shell may have gaps between its marks, so its centre is a mean and needn't be a level. Weight in a distant band can pull a mark far out, and the centre too.", "Densities of states are of both spins, and are converged to about 5%, except beside narrow peaks and in dips. Those at the Fermi level are averaged over about 0.1 eV, so beside a steep edge they take in its tail.", "The rest of the states lies in shells that aren't named, such as most elements' outer s, or in no orbital, as between the atoms. Most metals' empty p shells aren't projected on, so their neighbours' counts and shares take in part of that weight.", "The d shell of La is wide enough to take in part of the neighbours' states, so its weight in the filled states and at the Fermi level can be too high.", "The f shell of La is empty in the free atom, so its count is mixed in from other states, and its weight in the filled states and at the Fermi level depends much on the projection.", "These states are calculated without spin–orbit coupling, which would split Sn 5p."], "values": {"filled_shells": {"La 5d": {"electrons_per_atom": 2.3, "centre_eV": -2.13, "lower_mark_eV": -6.1, "upper_mark_eV": -0.4}, "La 4f": {"electrons_per_atom": 0.2, "centre_eV": -1.57, "lower_mark_eV": -4.0, "upper_mark_eV": -0.3}, "Ni 3d": {"electrons_per_atom": 8.8, "centre_eV": -1.95, "lower_mark_eV": -2.6, "upper_mark_eV": -1.1}, "Al 3p": {"electrons_per_atom": 2.1, "centre_eV": -2.78, "lower_mark_eV": -6.8, "upper_mark_eV": -0.7}, "Sn 5s": {"electrons_per_atom": 1.3, "centre_eV": -7.38, "lower_mark_eV": -8.3, "upper_mark_eV": -4.4}, "Sn 5p": {"electrons_per_atom": 2.7, "centre_eV": -2.11, "lower_mark_eV": -4.6, "upper_mark_eV": -0.8}}, "states_at_the_fermi_level_per_eV_per_atom": 0.61, "mean_states_per_eV_per_atom_in_ranges_from_the_fermi_level": {"−1.5 to 0 eV": 0.64, "−0.3 to 0 eV": 0.54, "0 to 0.3 eV": 0.56, "0 to 1.5 eV": 0.56}, "shares_at_the_fermi_level_percent": {"La 5d": 40, "Al 3p": 18, "Ni 3d": 18, "Sn 5p": 11, "La 4f": 4, "Sn 5s": 1, "the rest": 8}, "states_at_the_fermi_level_per_eV_per_atom_of_its_element": {"La 5d": 0.74, "La 4f": 0.077, "Ni 3d": 0.97, "Al 3p": 0.32, "Sn 5s": 0.025, "Sn 5p": 0.3}}, "structure": {"cell": {"a": 7.535, "c": 4.502}, "sites": [["La", "3f", 0.3835, 0, 0], ["Ni", "1a", 0, 0, 0], ["Al", "3g", 0.7891, 0, 0.5], ["Sn", "2d", "1/3", "2/3", 0.5]], "relaxed_in": "r²SCAN", "starting_structure": "a guess, made by putting other elements into a known structure and scaling its cell"}, "ground_state": {"method": "r²SCAN", "program": "our DFT code", "energy_above_hull_meV_per_atom": 122, "magnetic_order": "none"}, "notes_on_the_results": {"notes": ["Within 1.5 eV of the Fermi level the density of states, per eV and atom and averaged over about 0.1 eV, is highest (1.09) at −1.35 eV. It stays above half of that from −2.93 to −1.02 eV, which reaches beyond those 1.5 eV. Within 1.5 eV of the Fermi level it is lowest (0.31) at −0.40 eV."]}, "run_times": {"this_property": ["Our DFT code, r²SCAN single point with density of states (9 atoms, 288 k-points, 1,500-point k-mesh for the density of states): 27 s on 16 vCPUs (AMD EPYC)."]}}